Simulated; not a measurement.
{"material": "Ibam Ba₂ZnBi₂(010) on P6₃mc CdS(11-20)", "family": "junctions of semiconductors and insulators", "design": {"substrate": "CdS", "film": "Ba2ZnBi2", "fit": 1}, "method": "One abrupt interface between two stoichiometric slabs in vacuum, at 0 K, with the film strained to the substrate. Indices are on the axes of each space group's standard setting. Each crystal was relaxed beforehand in r²SCAN+rVV10 in VASP. The learned potential PET-MAD ranked its faces and endings, and with D3 chose the arrangement, and but for magnetic metals and some other magnets set the film's thinning and inner displacements and each slab's far face, which DFT holds as they are. r²SCAN+rVV10 in our DFT code (PAW, 480 eV, dipole correction) relaxed up to 6 Å on each side of the interface, and the same atoms of each slab alone, for up to three pairs of endings. The values are those of the pair with the highest work of separation less the cost of its two cuts, which is the potential's less what the bare slabs gain in DFT. Band edges are those of the unstrained bulk crystals in HSE06, plus any spin–orbit shift from r²SCAN in VASP, lined up by the atoms' potentials in each slab's middle, and followed to the interface along any field there.", "check_against_measurements": {"summary": "The valence offsets were compared with published measurements on 103 pairs, whatever face was measured, and the conduction offsets on 40, many of them derived from measured gaps. They were 0.91 and 0.93 eV off (root mean square). Half of the valence offsets were within 0.38 eV, but 19 missed by over 1 eV, and the worst by 3.9 eV. Sorted afterwards, those with a face that is said to be made neutral by a partly filled plane, or with a warning of a field, did no better than predicting no change, and those with a gap of over 6 eV were about 1.2 eV off. The work and the dipole are unchecked. About a fifth of the library was added after this comparison: most of its magnets, ordered alloys and semimetals, every crystal of over 24 atoms, and those with Pr, Nd or a noble gas.", "properties": {"valence offset": {"bar": "missed, with a mean error in a change of 0.92 eV, against a bar of 0.35 and 1.76 for predicting no change", "least_change_taken_as_resolved": "0.95 eV"}, "conduction offset": {"bar": "missed, with a mean error in a change of 0.70 eV, against a bar of 0.35 and 1.42 for predicting no change", "least_change_taken_as_resolved": "0.95 eV"}}}, "known_limit": "Our DFT code often warns that a k-mesh, which is shifted off Γ, lacks the crystal's symmetry. For 107 bulk crystals with that warning, the HSE06 gaps were within 0.1 eV of VASP's. Its effect on the slabs is untested.", "warnings": ["Spin–orbit coupling may close or invert Ba₂ZnBi₂'s gap, which these edges don't allow for, so they may be out by a few tenths of an eV.", "Nothing tests how far the two crystals would react in time, or whether this interface could be grown. Other faces, endings or oxygen contents can give very different values."], "substrate": {"formula": "CdS", "space_group": "P6_3mc", "lattice_lengths_A": [4.149, 4.149, 6.761], "face": "(11-20)", "cells_in_the_ending": 1, "outer_planes_before_relaxing": "Cd₂S₂, Cd₂S₂ at 2.1 Å", "on_the_relaxed_bare_face": "each element's outermost atom lies at a depth of 0.0 Å for S and 0.6 Å for Cd", "hse06_gap_eV": 2.19, "r2scan_rvv10_gap_without_spin_orbit_coupling_eV": 1.59, "spin_orbit_coupling_included": true, "bare_ionisation_energy_eV": 6.67, "bare_electron_affinity_eV": 4.48}, "film": {"formula": "Ba2ZnBi2", "space_group": "Ibam", "lattice_lengths_A": [7.304, 14.387, 7.094], "face": "(010)", "cells_in_the_ending": 1, "outer_planes_before_relaxing": "Ba₂, Bi₂ at 0.3 Å, Zn₂ at 1.9 Å", "on_the_relaxed_bare_face": "each element's outermost atom lies at a depth of 0.0 Å for Ba, 0.3 Å for Bi and 1.9 Å for Zn", "note": "The lattice lengths are the unstrained crystal's, and the bare levels the strained film's.", "hse06_gap_eV": 0.03, "r2scan_rvv10_gap_without_spin_orbit_coupling_eV": 0.37, "spin_orbit_coupling_included": true, "bare_ionisation_energy_eV": 2.43, "bare_electron_affinity_eV": 2.4}, "fit": "1 cell of Ba₂ZnBi₂(010) on 1 of CdS(11-20), with [001] along [0001], in 48.6 Å² and 76 atoms; the film is strained by −1.6% and −4.7% in the plane and +1.8% along its normal", "values": {"valence_offset_eV": 1.83, "conduction_offset_eV": -0.33, "work_of_separation_J_per_m2": 0.9, "shortest_distance_across_A": 2.95, "interface_dipole_eV": -2.41, "alignment": "straddling (type I), with the lower conduction edge in Ba₂ZnBi₂ and the higher valence edge in Ba₂ZnBi₂"}, "standard_errors": {}, "definitions": {"valence_offset_eV": "The film's valence edge less the substrate's.", "conduction_offset_eV": "The film's conduction edge less the substrate's.", "work_of_separation_J_per_m2": "The energy to part the interface into two relaxed slabs, with the film still strained.", "shortest_distance_across_A": "The shortest distance between an atom of the substrate and one of the film.", "interface_dipole_eV": "How far joining raises the film's levels against the substrate's, from where a common vacuum level puts them."}, "search": ["the learned potential PET-MAD, with D3's dispersion, relaxed 32 placings, and has a work of separation of 0.92 J/m² for this one", "CdS ends, before relaxing and in one cell of its face, in Cd₂S₂, Cd₂S₂ at 2.1 Å", "Ba₂ZnBi₂ ends, before relaxing and in one cell of its face, in Ba₂, Bi₂ at 0.3 Å, Zn₂ at 1.9 Å"], "other_endings": [], "bonding": "shortest distance across 2.95 Å (Ba–S, the film's atom first); contacts within 1.17 times their covalent radii and 0.7 Å of both atoms' shortest: Ba–S 4.1 per nm² at 2.95 Å, Bi–Cd 4.1 per nm² at 3.03 Å", "structure": {"cell_A": [[6.761, 0.0, 0.0], [0.0, 7.187, 0.0], [0.0, 0.0, 60.48]], "symbols": "Cd Cd S S Cd Cd S S Cd Cd S S Cd Cd S S Cd Cd S S Cd Cd S S Cd Cd S S Cd Cd S S Cd Cd S S Ba Ba Bi Bi Zn Zn Bi Bi Ba Ba Ba Ba Bi Bi Zn Zn Bi Bi Ba Ba Ba Ba Bi Bi Zn Zn Bi Bi Ba Ba Ba Ba Bi Bi Zn Zn Bi Bi Ba Ba", "substrate_atoms": 36, "positions_from_the_learned_potential_A": [[6.43, 4.38, 8.21], [3.05, 2.8, 8.21], [4.12, 4.92, 7.6], [0.74, 2.27, 7.59], [6.75, 1.17, 9.71], [3.37, 6.02, 9.72], [4.19, 1.24, 9.81], [0.81, 5.95, 9.81], [6.74, 4.77, 11.91], [3.36, 2.42, 11.91], [4.19, 4.81, 11.84], [0.81, 2.37, 11.83], [0.0, 1.2, 13.93], [3.38, 5.99, 13.93], [4.22, 1.2, 13.93], [0.84, 5.99, 13.93], [0.0, 4.79, 16.01], [3.38, 2.4, 16.01], [4.22, 4.79, 16.01], [0.84, 2.4, 16.01], [0.0, 1.2, 18.08], [3.38, 5.99, 18.08], [4.22, 1.2, 18.08], [0.84, 5.99, 18.08], [0.05, 4.79, 20.18], [3.43, 2.39, 20.18], [4.27, 4.79, 20.11], [0.89, 2.4, 20.11], [0.02, 1.14, 22.11], [3.4, 6.03, 22.11], [4.26, 1.23, 22.29], [0.87, 5.95, 22.29], [0.11, 4.7, 24.38], [3.49, 2.47, 24.38], [4.35, 4.83, 24.1], [0.97, 2.35, 24.1], [0.37, 5.07, 52.88], [3.75, 2.0, 52.89], [3.75, 5.62, 52.57], [0.37, 1.46, 52.58], [2.07, 7.13, 50.9], [5.44, 7.13, 50.9], [3.75, 1.45, 49.27], [0.38, 5.61, 49.27], [0.37, 2.06, 48.9], [3.76, 5.01, 48.9], [3.76, 1.41, 45.57], [0.37, 5.65, 45.57], [0.38, 2.04, 45.24], [3.75, 5.02, 45.24], [5.45, 3.53, 43.58], [2.06, 3.53, 43.57], [0.37, 5.02, 41.91], [3.76, 2.04, 41.91], [3.75, 5.65, 41.58], [0.38, 1.41, 41.57], [0.38, 5.0, 38.25], [3.75, 2.06, 38.25], [3.76, 5.63, 37.91], [0.37, 1.43, 37.91], [2.07, 7.12, 36.25], [5.44, 7.13, 36.25], [3.75, 1.43, 34.59], [0.38, 5.64, 34.58], [0.37, 2.06, 34.25], [3.76, 5.01, 34.24], [3.75, 1.44, 30.95], [0.37, 5.66, 30.95], [0.37, 2.05, 30.55], [3.75, 5.04, 30.56], [5.44, 3.56, 28.89], [2.06, 3.55, 28.89], [0.38, 5.17, 27.36], [3.76, 1.95, 27.35], [3.74, 5.64, 26.86], [0.36, 1.48, 26.85]], "relaxed_positions_A": [[6.43, 4.38, 8.21], [3.05, 2.8, 8.21], [4.12, 4.92, 7.6], [0.74, 2.27, 7.59], [6.75, 1.17, 9.71], [3.37, 6.02, 9.72], [4.19, 1.24, 9.81], [0.81, 5.95, 9.81], [6.74, 4.77, 11.91], [3.36, 2.42, 11.91], [4.19, 4.81, 11.84], [0.81, 2.37, 11.83], [0.0, 1.2, 13.93], [3.38, 5.99, 13.93], [4.22, 1.2, 13.93], [0.84, 5.99, 13.93], [0.0, 4.79, 16.01], [3.38, 2.4, 16.01], [4.22, 4.79, 16.01], [0.84, 2.4, 16.01], [0.0, 1.2, 18.08], [3.38, 5.99, 18.08], [4.22, 1.2, 18.08], [0.84, 5.99, 18.08], [0.05, 4.79, 20.18], [3.43, 2.39, 20.18], [4.27, 4.79, 20.11], [0.89, 2.4, 20.11], [0.02, 1.13, 22.11], [3.4, 6.04, 22.11], [4.26, 1.23, 22.29], [0.88, 5.95, 22.29], [0.1, 4.68, 24.39], [3.48, 2.49, 24.39], [4.34, 4.84, 24.1], [0.96, 2.33, 24.1], [0.37, 5.08, 52.86], [3.75, 2.01, 52.87], [3.75, 5.63, 52.55], [0.37, 1.47, 52.56], [2.06, 7.14, 50.88], [5.44, 7.14, 50.88], [3.75, 1.47, 49.25], [0.37, 5.62, 49.25], [0.37, 2.07, 48.88], [3.75, 5.02, 48.88], [3.76, 1.42, 45.55], [0.37, 5.67, 45.55], [0.37, 2.05, 45.22], [3.75, 5.03, 45.22], [5.44, 3.54, 43.56], [2.06, 3.55, 43.56], [0.37, 5.04, 41.89], [3.75, 2.06, 41.89], [3.75, 5.67, 41.56], [0.37, 1.43, 41.55], [0.37, 5.02, 38.23], [3.75, 2.07, 38.23], [3.75, 5.65, 37.89], [0.37, 1.44, 37.89], [2.06, 7.14, 36.23], [5.44, 7.14, 36.23], [3.75, 1.44, 34.57], [0.37, 5.65, 34.56], [0.37, 2.07, 34.23], [3.75, 5.02, 34.23], [3.75, 1.44, 30.93], [0.37, 5.67, 30.94], [0.37, 2.06, 30.57], [3.75, 5.05, 30.58], [5.44, 3.56, 28.91], [2.06, 3.55, 28.91], [0.38, 5.18, 27.37], [3.76, 1.95, 27.36], [3.74, 5.64, 26.88], [0.36, 1.49, 26.86]], "largest_force_eV_per_A": 0.015}, "run_times": ["structure search with the learned potential PET-MAD and D3 (76 atoms): 153 s on 16 vCPUs (AMD EPYC).", "r²SCAN+rVV10 potentials and edges of a bulk crystal in our DFT code, 2 runs (4 to 10 atoms): 5 to 13 s each on 16 vCPUs (AMD EPYC, Intel Xeon).", "HSE06 band edges of a bulk crystal in our DFT code, 2 runs (4 to 10 atoms): 21 to 23 s each on 16 vCPUs (AMD EPYC, Intel Xeon).", "r²SCAN+rVV10 relaxation of a slab in our DFT code, 3 runs (36 to 76 atoms): 16 to 205 s each on 16 vCPUs (AMD EPYC, Intel Xeon).", "r²SCAN+rVV10 single point of a slab in our DFT code, 3 runs (36 to 76 atoms): 62 to 168 s each on 16 vCPUs (Intel Xeon)."]}